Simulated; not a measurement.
{"formula": "Mg2(AsO4)F", "space_group": "Cc", "property": "Raman spectrum", "method": {"name": "harmonic modes at Γ, from force constants, Born charges and Raman tensors by perturbation theory in r²SCAN, with Placzek's formula for a powder's areas at 532 nm and 300 K, off resonance", "program": "The DFT code, with our own scripts for the modes, their symmetries and their areas", "known_error": "In our tests on 40 insulators, half of 110 measured Raman lines were met within 1.4%, and nine in ten within 7%; the line of largest area was the one that is measured strongest in 8 of 10 crystals (whose spectra we took from memory), and no efficiency was set against a measured one."}, "notes": ["Strongest means of largest area. Widths aren't calculated, and a narrow line may stand taller.", "Only a few kinds of bond are examined in naming a mode's motion, so it may also stretch others.", "Polar modes are given at their transverse frequencies, with only the Raman area that is scattered within about 15 cm⁻¹ of those. Their longitudinal and oblique waves scatter at other frequencies, and are left out of the lines, the total and the shares.", "Stability away from Γ wasn't calculated.", "The remaining notes are on the crystal's structure and ground state.", "The gap in r²SCAN is typically 20 to 30% too narrow, by our tests."], "values": {"lines_allowed_by_symmetry": 93, "strongest_line_cm-1": 880, "strongest_line_percent_of_area": 16, "strongest_line_efficiency_1e-9_per_cm_per_sr": 29, "total_efficiency_1e-9_per_cm_per_sr": 180, "lines": [{"frequency_cm-1": 118, "symmetry": "A″", "area_percent_of_strongest": 3, "kinetic_energy_and_motion": "O 42%, As 32%, Mg 16%; shifts AsO₄ groups"}, {"frequency_cm-1": 118, "symmetry": "A′", "area_percent_of_strongest": 3, "kinetic_energy_and_motion": "O 38%, As 35%, Mg 20%"}, {"frequency_cm-1": 126, "symmetry": "A′", "area_percent_of_strongest": 1, "kinetic_energy_and_motion": "O 42%, As 31%, Mg 17%"}, {"frequency_cm-1": 127, "symmetry": "A″", "area_percent_of_strongest": "<1", "kinetic_energy_and_motion": "O 38%, As 37%, Mg 16%; shifts AsO₄ groups"}, {"frequency_cm-1": 132, "symmetry": "A′", "area_percent_of_strongest": 3, "kinetic_energy_and_motion": "O 32%, As 31%, F 29%"}, {"frequency_cm-1": 137, "symmetry": "A′", "area_percent_of_strongest": 5, "kinetic_energy_and_motion": "O 44%, As 28%, Mg 15%"}, {"frequency_cm-1": 143, "symmetry": "A″", "area_percent_of_strongest": 5, "kinetic_energy_and_motion": "O 62%, As 18%"}, {"frequency_cm-1": 151, "symmetry": "A′", "area_percent_of_strongest": 2, "kinetic_energy_and_motion": "O 36%, F 35%, As 19%"}, {"frequency_cm-1": 154, "symmetry": "A″", "area_percent_of_strongest": 2, "kinetic_energy_and_motion": "As 36%, O 34%, Mg 25%"}, {"frequency_cm-1": 160, "symmetry": "A″", "area_percent_of_strongest": "<1", "kinetic_energy_and_motion": "As 33%, O 32%, F 20%"}, {"frequency_cm-1": 162, "symmetry": "A′", "area_percent_of_strongest": "<1", "kinetic_energy_and_motion": "Mg 39%, O 30%, F 27%"}, {"frequency_cm-1": 169, "symmetry": "A″", "area_percent_of_strongest": "<1", "kinetic_energy_and_motion": "O 50%, Mg 31%"}, {"frequency_cm-1": 186, "symmetry": "A′", "area_percent_of_strongest": 1, "kinetic_energy_and_motion": "As 52%, O 25%, Mg 16%; shifts AsO₄ groups"}, {"frequency_cm-1": 186, "symmetry": "A″", "area_percent_of_strongest": "<1", "kinetic_energy_and_motion": "As 40%, O 23%, F 20%"}, {"frequency_cm-1": 189, "symmetry": "A′", "area_percent_of_strongest": 3, "kinetic_energy_and_motion": "F 36%, O 33%, Mg 24%"}, {"frequency_cm-1": 197, "symmetry": "A″", "area_percent_of_strongest": "<1", "kinetic_energy_and_motion": "As 39%, O 30%, F 23%"}, {"frequency_cm-1": 204, "symmetry": "A′", "area_percent_of_strongest": 4, "kinetic_energy_and_motion": "Mg 39%, F 30%, O 22%"}, {"frequency_cm-1": 207, "symmetry": "A″", "area_percent_of_strongest": 1, "kinetic_energy_and_motion": "F 63%, O 16%"}, {"frequency_cm-1": 209, "symmetry": "A″", "area_percent_of_strongest": "<1", "kinetic_energy_and_motion": "O 40%, Mg 37%"}, {"frequency_cm-1": 210, "symmetry": "A′", "area_percent_of_strongest": 3, "kinetic_energy_and_motion": "O 45%, Mg 39%"}, {"frequency_cm-1": 219, "symmetry": "A′", "area_percent_of_strongest": 2, "kinetic_energy_and_motion": "Mg 52%, O 22%, F 16%"}, {"frequency_cm-1": 219, "symmetry": "A″", "area_percent_of_strongest": "<1", "kinetic_energy_and_motion": "Mg 46%, F 28%, O 19%"}, {"frequency_cm-1": 227, "symmetry": "A″", "area_percent_of_strongest": "<1", "kinetic_energy_and_motion": "O 40%, Mg 32%"}, {"frequency_cm-1": 230, "symmetry": "A′", "area_percent_of_strongest": 3, "kinetic_energy_and_motion": "O 72%, Mg 19%; turns AsO₄ groups"}, {"frequency_cm-1": 232, "symmetry": "A″", "area_percent_of_strongest": 2, "kinetic_energy_and_motion": "O 57%, Mg 31%"}, {"frequency_cm-1": 239, "symmetry": "A″", "area_percent_of_strongest": 3, "kinetic_energy_and_motion": "O 51%, Mg 36%"}, {"frequency_cm-1": 241, "symmetry": "A′", "area_percent_of_strongest": 4, "kinetic_energy_and_motion": "O 39%, F 35%, Mg 20%"}, {"frequency_cm-1": 242, "symmetry": "A″", "area_percent_of_strongest": "<1", "kinetic_energy_and_motion": "Mg 38%, F 33%, O 23%"}, {"frequency_cm-1": 250, "symmetry": "A′", "area_percent_of_strongest": 2, "kinetic_energy_and_motion": "O 50%, Mg 33%"}, {"frequency_cm-1": 251, "symmetry": "A″", "area_percent_of_strongest": 2, "kinetic_energy_and_motion": "F 48%, Mg 27%, O 21%"}, {"frequency_cm-1": 256, "symmetry": "A″", "area_percent_of_strongest": 1, "kinetic_energy_and_motion": "O 50%, Mg 32%"}, {"frequency_cm-1": 262, "symmetry": "A′", "area_percent_of_strongest": 4, "kinetic_energy_and_motion": "O 50%, Mg 27%, F 19%"}, {"frequency_cm-1": 273, "symmetry": "A′", "area_percent_of_strongest": 3, "kinetic_energy_and_motion": "O 48%, Mg 29%, F 17%"}, {"frequency_cm-1": 275, "symmetry": "A″", "area_percent_of_strongest": 2, "kinetic_energy_and_motion": "O 62%, Mg 27%"}, {"frequency_cm-1": 288, "symmetry": "A″", "area_percent_of_strongest": "<1", "kinetic_energy_and_motion": "Mg 47%, O 27%, F 25%"}, {"frequency_cm-1": 295, "symmetry": "A′", "area_percent_of_strongest": 6, "kinetic_energy_and_motion": "Mg 45%, O 44%"}, {"frequency_cm-1": 296, "symmetry": "A″", "area_percent_of_strongest": 3, "kinetic_energy_and_motion": "Mg 43%, O 26%, F 20%"}, {"frequency_cm-1": 304, "symmetry": "A′", "area_percent_of_strongest": 8, "kinetic_energy_and_motion": "O 43%, Mg 33%, F 17%"}, {"frequency_cm-1": 306, "symmetry": "A″", "area_percent_of_strongest": 3, "kinetic_energy_and_motion": "O 57%, Mg 31%; bends AsO₄ groups"}, {"frequency_cm-1": 317, "symmetry": "A′", "area_percent_of_strongest": 2, "kinetic_energy_and_motion": "O 41%, Mg 40%"}, {"frequency_cm-1": 321, "symmetry": "A″", "area_percent_of_strongest": 5, "kinetic_energy_and_motion": "Mg 53%, O 38%"}, {"frequency_cm-1": 329, "symmetry": "A′", "area_percent_of_strongest": 5, "kinetic_energy_and_motion": "F 42%, O 29%, Mg 23%"}, {"frequency_cm-1": 331, "symmetry": "A″", "area_percent_of_strongest": 4, "kinetic_energy_and_motion": "O 43%, Mg 31%"}, {"frequency_cm-1": 336, "symmetry": "A′", "area_percent_of_strongest": "<1", "kinetic_energy_and_motion": "O 40%, Mg 40%"}, {"frequency_cm-1": 344, "symmetry": "A′", "area_percent_of_strongest": 4, "kinetic_energy_and_motion": "Mg 41%, O 29%, F 17%"}, {"frequency_cm-1": 356, "symmetry": "A″", "area_percent_of_strongest": 4, "kinetic_energy_and_motion": "Mg 46%, O 38%"}, {"frequency_cm-1": 357, "symmetry": "A′", "area_percent_of_strongest": 2, "kinetic_energy_and_motion": "Mg 70%, O 18%; stretches Mg–O"}, {"frequency_cm-1": 362, "symmetry": "A′", "area_percent_of_strongest": 3, "kinetic_energy_and_motion": "Mg 46%, O 32%"}, {"frequency_cm-1": 364, "symmetry": "A″", "area_percent_of_strongest": 2, "kinetic_energy_and_motion": "Mg 52%, O 26%, F 16%"}, {"frequency_cm-1": 369, "symmetry": "A″", "area_percent_of_strongest": 6, "kinetic_energy_and_motion": "O 50%, Mg 40%"}, {"frequency_cm-1": 377, "symmetry": "A′", "area_percent_of_strongest": 1, "kinetic_energy_and_motion": "Mg 49%, O 30%; stretches Mg–O"}, {"frequency_cm-1": 388, "symmetry": "A″", "area_percent_of_strongest": 2, "kinetic_energy_and_motion": "Mg 45%, O 44%"}, {"frequency_cm-1": 393, "symmetry": "A′", "area_percent_of_strongest": 3, "kinetic_energy_and_motion": "Mg 65%, O 25%; stretches Mg–O"}, {"frequency_cm-1": 400, "symmetry": "A′", "area_percent_of_strongest": 6, "kinetic_energy_and_motion": "Mg 52%, O 32%; stretches Mg–O"}, {"frequency_cm-1": 405, "symmetry": "A″", "area_percent_of_strongest": "<1", "kinetic_energy_and_motion": "Mg 58%, O 22%; stretches Mg–O"}, {"frequency_cm-1": 409, "symmetry": "A′", "area_percent_of_strongest": 3, "kinetic_energy_and_motion": "Mg 58%, O 33%; stretches Mg–O"}, {"frequency_cm-1": 418, "symmetry": "A″", "area_percent_of_strongest": "<1", "kinetic_energy_and_motion": "Mg 50%, O 29%, F 16%; stretches Mg–O"}, {"frequency_cm-1": 436, "symmetry": "A′", "area_percent_of_strongest": 8, "kinetic_energy_and_motion": "O 76%, Mg 19%; bends AsO₄ groups"}, {"frequency_cm-1": 445, "symmetry": "A″", "area_percent_of_strongest": "<1", "kinetic_energy_and_motion": "O 74%; bends AsO₄ groups"}, {"frequency_cm-1": 447, "symmetry": "A′", "area_percent_of_strongest": "<1", "kinetic_energy_and_motion": "O 45%, F 24%, Mg 24%; stretches Mg–O and Mg–F"}, {"frequency_cm-1": 450, "symmetry": "A″", "area_percent_of_strongest": "<1", "kinetic_energy_and_motion": "O 50%, Mg 23%, F 20%; stretches Mg–O"}, {"frequency_cm-1": 453, "symmetry": "A″", "area_percent_of_strongest": "<1", "kinetic_energy_and_motion": "F 33%, Mg 32%, O 32%; stretches Mg–O and Mg–F"}, {"frequency_cm-1": 453, "symmetry": "A′", "area_percent_of_strongest": 1, "kinetic_energy_and_motion": "O 50%, Mg 24%, F 23%; stretches Mg–O"}, {"frequency_cm-1": 466, "symmetry": "A′", "area_percent_of_strongest": 1, "kinetic_energy_and_motion": "O 61%, F 17%, Mg 16%; bends AsO₄ groups"}, {"frequency_cm-1": 467, "symmetry": "A″", "area_percent_of_strongest": 1, "kinetic_energy_and_motion": "Mg 39%, F 35%, O 21%; stretches Mg–F"}, {"frequency_cm-1": 469, "symmetry": "A′", "area_percent_of_strongest": 1, "kinetic_energy_and_motion": "O 34%, Mg 33%, F 29%; stretches Mg–O and Mg–F"}, {"frequency_cm-1": 477, "symmetry": "A″", "area_percent_of_strongest": 2, "kinetic_energy_and_motion": "O 75%, Mg 18%; bends AsO₄ groups"}, {"frequency_cm-1": 478, "symmetry": "A′", "area_percent_of_strongest": 2, "kinetic_energy_and_motion": "O 46%, Mg 26%, F 23%; stretches Mg–O and Mg–F"}, {"frequency_cm-1": 487, "symmetry": "A′", "area_percent_of_strongest": 6, "kinetic_energy_and_motion": "O 76%; bends AsO₄ groups"}, {"frequency_cm-1": 497, "symmetry": "A″", "area_percent_of_strongest": 4, "kinetic_energy_and_motion": "O 77%; bends AsO₄ groups"}, {"frequency_cm-1": 500, "symmetry": "A′", "area_percent_of_strongest": 4, "kinetic_energy_and_motion": "O 74%; bends AsO₄ groups"}, {"frequency_cm-1": 501, "symmetry": "A″", "area_percent_of_strongest": 2, "kinetic_energy_and_motion": "O 56%, Mg 23%; bends AsO₄ groups"}, {"frequency_cm-1": 516, "symmetry": "A′", "area_percent_of_strongest": 2, "kinetic_energy_and_motion": "O 85%; bends AsO₄ groups"}, {"frequency_cm-1": 522, "symmetry": "A″", "area_percent_of_strongest": "<1", "kinetic_energy_and_motion": "O 66%, Mg 22%; bends AsO₄ groups"}, {"frequency_cm-1": 531, "symmetry": "A′", "area_percent_of_strongest": 1, "kinetic_energy_and_motion": "O 79%; bends AsO₄ groups"}, {"frequency_cm-1": 549, "symmetry": "A″", "area_percent_of_strongest": 2, "kinetic_energy_and_motion": "O 75%, Mg 17%; bends AsO₄ groups"}, {"frequency_cm-1": 555, "symmetry": "A″", "area_percent_of_strongest": "<1", "kinetic_energy_and_motion": "O 69%, Mg 21%; bends AsO₄ groups"}, {"frequency_cm-1": 818, "symmetry": "A′", "area_percent_of_strongest": 26, "kinetic_energy_and_motion": "O 83%, As 16%; stretches As–O antisymmetrically"}, {"frequency_cm-1": 821, "symmetry": "A″", "area_percent_of_strongest": 6, "kinetic_energy_and_motion": "O 85%; stretches As–O antisymmetrically"}, {"frequency_cm-1": 826, "symmetry": "A′", "area_percent_of_strongest": 6, "kinetic_energy_and_motion": "O 81%, As 19%; stretches As–O antisymmetrically"}, {"frequency_cm-1": 829, "symmetry": "A′", "area_percent_of_strongest": 8, "kinetic_energy_and_motion": "O 86%; stretches As–O antisymmetrically"}, {"frequency_cm-1": 831, "symmetry": "A″", "area_percent_of_strongest": 2, "kinetic_energy_and_motion": "O 85%; stretches As–O antisymmetrically"}, {"frequency_cm-1": 835, "symmetry": "A″", "area_percent_of_strongest": 4, "kinetic_energy_and_motion": "O 81%, As 19%; stretches As–O antisymmetrically"}, {"frequency_cm-1": 846, "symmetry": "A′", "area_percent_of_strongest": 34, "kinetic_energy_and_motion": "O 91%; stretches As–O"}, {"frequency_cm-1": 850, "symmetry": "A″", "area_percent_of_strongest": 17, "kinetic_energy_and_motion": "O 89%; stretches As–O"}, {"frequency_cm-1": 880, "symmetry": "A′", "area_percent_of_strongest": 100, "kinetic_energy_and_motion": "O 88%; stretches As–O antisymmetrically"}, {"frequency_cm-1": 880, "symmetry": "A″", "area_percent_of_strongest": 45, "kinetic_energy_and_motion": "O 91%; stretches As–O"}, {"frequency_cm-1": 885, "symmetry": "A′", "area_percent_of_strongest": 41, "kinetic_energy_and_motion": "O 87%; stretches As–O"}, {"frequency_cm-1": 890, "symmetry": "A′", "area_percent_of_strongest": 61, "kinetic_energy_and_motion": "O 93%; stretches As–O"}, {"frequency_cm-1": 893, "symmetry": "A″", "area_percent_of_strongest": 16, "kinetic_energy_and_motion": "O 88%; stretches As–O"}, {"frequency_cm-1": 895, "symmetry": "A″", "area_percent_of_strongest": 18, "kinetic_energy_and_motion": "O 87%; stretches As–O"}, {"frequency_cm-1": 898, "symmetry": "A′", "area_percent_of_strongest": 50, "kinetic_energy_and_motion": "O 83%, As 16%; stretches As–O antisymmetrically"}, {"frequency_cm-1": 931, "symmetry": "A″", "area_percent_of_strongest": 14, "kinetic_energy_and_motion": "O 81%, As 18%; stretches As–O antisymmetrically"}], "optical_modes_by_where_symmetry_allows_them": {"Raman and infrared": "46A′ + 47A″"}, "mean_electronic_permittivity": 2.65}, "structure": {"cell": {"a": 12.986, "b": 6.497, "c": 9.868, "beta": 116.37}, "sites": [["Mg", "4a", 0, 0.1089, 0], ["Mg", "4a", 0.0879, 0.2513, 0.344], ["Mg", "4a", 0.2034, 0.2909, 0.8787], ["Mg", "4a", 0.3091, 0.1168, 0.2389], ["As", "4a", 0.3185, 0.3903, 0.6727], ["As", "4a", 0.4697, 0.1002, 0.058], ["O", "4a", 0.0142, 0.1993, 0.4907], ["O", "4a", 0.0681, 0.4585, 0.7333], ["O", "4a", 0.2144, 0.4453, 0.4985], ["O", "4a", 0.2738, 0.1883, 0.7412], ["O", "4a", 0.3411, 0.4188, 0.2981], ["O", "4a", 0.3425, 0.1556, 0.0604], ["O", "4a", 0.4403, 0.3374, 0.6604], ["O", "4a", 0.452, 0.0942, 0.4368], ["F", "4a", 0.1111, 0.0734, 0.9058], ["F", "4a", 0.1495, 0.1596, 0.1987]], "relaxed_in": "r²SCAN", "starting_structure": "a guess, made by putting other elements into another crystal's structure, and relaxing or resizing it with learned potentials"}, "ground_state": {"method": "r²SCAN", "program": "dft", "energy_above_hull_meV_per_atom": 0, "magnetic_order": "none"}, "notes_on_the_results": {"notes": ["A spectrum might not resolve the strongest and the line at 880.4 cm⁻¹. As one line, they would have an efficiency of 41.7 × 10⁻⁹ per cm and steradian, but only vibrations that symmetry makes equal count as one line here.", "In the vibration at 880 cm⁻¹, with the largest move of an atom taken as 0.1 Å, the first-order changes of length include −0.06 to +0.12 Å for As–O (1.67 to 1.70 Å long, and changing most at 1.68) and −0.06 to +0.03 Å for Mg–O (2.01 to 2.15 Å long, and changing most at 2.04).", "For the three strongest lines, the sites with at least 15% of the kinetic energy are: O8 (39%) and O5 (35%) in the A′ line at 880 cm⁻¹; O1 (63%) and O2 (17%) in the A′ line at 890 cm⁻¹; O2 (40%) and O3 (21%) in the A′ line at 898 cm⁻¹. An element's sites are numbered in the structure's order."]}, "run_times": {"this_property": ["r²SCAN DFPT Γ-point phonons, permittivity and Born charges with their ground state (32 atoms, 30 k-points, further k-points of its own for the field's response): 3.6 min on 16 vCPUs (Intel Xeon).", "r²SCAN DFPT Raman tensors and χ⁽²⁾ with their ground state (32 atoms, 18 k-points, further k-points of its own for the field's response): 2.5 min on 16 vCPUs (AMD EPYC).", "Together these used 97 vCPU-minutes."]}}